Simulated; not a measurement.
{"formula": "Sc6GeTe2", "space_group": "Pnma", "property": "Bader charges", "method": {"name": "r²SCAN, with Bader's analysis of the density", "program": "our DFT code", "known_error": "In our tests on over 100 crystals, our DFT code's and VASP's mean charges of an element differed by 0.01 e in the median, and by about 0.3 e at most, in perchlorates, where our DFT code's match a calculation with all the electrons."}, "notes": ["Sites are numbered by element in the order of the structure's list, and are given only where an element's atoms differ by 0.05 e or more.", "A Bader charge is not an oxidation state: in a salt it's usually smaller, and in an alloy it also counts how the atoms share the space.", "Our own script averages the atoms' charges, and gives any maximum of the density on a bond between two like atoms of a non-metal or metalloid to those atoms.", "Electrons between the atoms, as in an electride, count as an atom's unless the density has a maximum there.", "The values leave out spin–orbit coupling."], "caution": "The crystal's structure or ground state is in some doubt; see the notes after the results.", "values": {"mean_charges_e": {"Sc": 0.96, "Ge": -2.45, "Te": -1.65}, "charges_of_unlike_sites_e": {"Sc1": 0.63, "Sc2": 0.8, "Sc3": 1.08, "Sc4": 1.21, "Sc5": 0.62, "Sc6": 1.4, "Te1": -1.6, "Te2": -1.7}, "mean_basin_volumes_Å3": {"Sc": 16.6, "Ge": 33.4, "Te": 36.8}}, "structure": {"cell": {"a": 19.594, "b": 3.975, "c": 10.627}, "sites": [["Sc", "4c", 0.0052, 0.25, 0.1075], ["Sc", "4c", 0.107, 0.25, 0.8309], ["Sc", "4c", 0.1546, 0.25, 0.5399], ["Sc", "4c", 0.2737, 0.25, 0.2517], ["Sc", "4c", 0.3626, 0.25, 0.5697], ["Sc", "4c", 0.4769, 0.25, 0.8798], ["Ge", "4c", 0.4234, 0.25, 0.1464], ["Te", "4c", 0.1236, 0.25, 0.2761], ["Te", "4c", 0.2375, 0.25, 0.9679]], "relaxed_in": "r²SCAN", "starting_structure": "a guess, made by putting other elements into another crystal's structure, and relaxing or resizing it with learned potentials"}, "ground_state": {"method": "r²SCAN", "program": "our DFT code", "energy_above_hull_meV_per_atom": 0, "magnetic_order": "antiferromagnetic", "kind_of_order_is_decided_in_this_method": false}, "notes_on_the_results": {"notes": ["The remaining notes are on the crystal's structure and ground state.", "The magnetic order is undecided, since the lowest states are too close to rank with confidence. DFT often gives a metal weak moments that the real one lacks, so this one's may not be real."]}, "run_times": {"this_property": ["Our DFT code, r²SCAN single point with Bader charges (72 atoms, 56 k-points, spin-polarised): 65 min on 16 vCPUs (AMD EPYC)."]}}